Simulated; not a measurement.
{"formula": "VPt5Ge", "space_group": "P4/mmm", "property": "Bader charges", "method": {"name": "r²SCAN, with Bader's analysis of the density", "program": "our DFT code", "known_error": "In our tests on over 100 crystals, our DFT code's and VASP's mean charges of an element differed by 0.01 e in the median, and by about 0.3 e at most, in perchlorates, where our DFT code's match a calculation with all the electrons."}, "notes": ["A Bader charge is not an oxidation state: in a salt it's usually smaller, and in an alloy it also counts how the atoms share the space.", "Our own script averages the atoms' charges, and gives any maximum of the density on a bond between two like atoms of a non-metal or metalloid to those atoms.", "Electrons between the atoms, as in an electride, count as an atom's unless the density has a maximum there.", "The values leave out spin–orbit coupling.", "The remaining notes are on the crystal's structure and ground state.", "r²SCAN can give a metal moments that are too large, or that the real one lacks, and can choose the wrong order."], "caution": "The crystal's structure or ground state is in some doubt; see the notes after the results.", "values": {"mean_charges_e": {"V": 1.46, "Pt": -0.45, "Ge": 0.77}, "mean_basin_volumes_Å3": {"V": 9.2, "Pt": 17.7, "Ge": 11.2}}, "structure": {"cell": {"a": 3.945, "c": 7.001}, "sites": [["V", "1a", 0, 0, 0], ["Pt", "1c", 0.5, 0.5, 0], ["Pt", "4i", 0, 0.5, 0.2745], ["Ge", "1d", 0.5, 0.5, 0.5]], "relaxed_in": "r²SCAN", "starting_structure": "a guess, made by putting other elements into another crystal's structure, and relaxing or resizing it with learned potentials"}, "ground_state": {"method": "r²SCAN", "program": "our DFT code", "energy_above_hull_meV_per_atom": 0, "magnetic_order": "ferromagnetic", "kind_of_order_is_decided_in_this_method": false}, "notes_on_the_results": {"notes": ["The remaining notes are on the crystal's structure and ground state.", "The magnetic order is undecided, since the lowest states are too close to rank with confidence."]}, "run_times": {"this_property": ["Our DFT code, r²SCAN single point with Bader charges (7 atoms, 784 k-points, spin-polarised): 68 s on 4 vCPUs (AMD EPYC)."]}}